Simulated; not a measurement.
{"material": "P3₂21 SiO₂(01-11) on Fd-3m C(110)", "family": "junctions of semiconductors and insulators", "design": {"substrate": "C", "film": "SiO2", "fit": 1}, "method": "One abrupt interface between two stoichiometric slabs in vacuum, at 0 K, with the film strained to the substrate. Indices are on the axes of each space group's standard setting. Each crystal was relaxed beforehand in r²SCAN+rVV10 in VASP. The learned potential PET-MAD ranked its faces and endings, and with D3 chose the arrangement, and but for magnetic metals and some other magnets set the film's thinning and inner displacements and each slab's far face, which DFT holds as they are. r²SCAN+rVV10 in our DFT code (PAW, 480 eV, dipole correction) relaxed up to 6 Å on each side of the interface, and the same atoms of each slab alone, for up to three pairs of endings. The values are those of the pair with the highest work of separation less the cost of its two cuts, which is the potential's. A bare slab of diamond, Si, Ge or SiC is then run again, as a single point, from alternating spins on its atoms that lack a fourth neighbour. If that lowers it by over 0.02 J/m², the joined cell is run from the same start. A cell that spin lowers by over 0.005 J/m², and leaves with a force of over 0.3 eV/Å, is relaxed again with it, and each cell's lowest state counts. That is done for the first pair of endings, and for any other that trails it by less than the first's bare slabs gain plus 0.15 J/m², and their ranking then counts each joined cell's gain too. Band edges are those of the unstrained bulk crystals in HSE06, plus any spin–orbit shift, lined up by the atoms' potentials in each slab's middle, and followed to the interface along any field there.", "check_against_measurements": {"summary": "The valence offsets were compared with published measurements on 103 pairs, whatever face was measured, and the conduction offsets on 40, many of them derived from measured gaps. They were 0.91 and 0.93 eV off (root mean square). Half of the valence offsets were within 0.38 eV, but 19 missed by over 1 eV, and the worst by 3.9 eV. Sorted afterwards, those with a face that is said to be made neutral by a partly filled plane, or with a warning of a field, did no better than predicting no change, and those with a gap of over 6 eV were about 1.2 eV off. The work and the dipole are unchecked. About a fifth of the library was added after this comparison: most of its magnets, ordered alloys and semimetals, every crystal of over 24 atoms, and those with Pr, Nd or a noble gas.", "properties": {"valence offset": {"bar": "missed, with a mean error in a change of 0.92 eV, against a bar of 0.35 and 1.76 for predicting no change", "least_change_taken_as_resolved": "0.95 eV"}, "conduction offset": {"bar": "missed, with a mean error in a change of 0.70 eV, against a bar of 0.35 and 1.42 for predicting no change", "least_change_taken_as_resolved": "0.95 eV"}}}, "known_limit": "Our DFT code often warns that a k-mesh, which is shifted off Γ, lacks the crystal's symmetry. For 107 bulk crystals with that warning, the HSE06 gaps were within 0.1 eV of VASP's. Its effect on the slabs is untested.", "warnings": ["Nothing tests how far the two crystals would react in time, or whether this interface could be grown. Other faces, endings or oxygen contents can give very different values."], "caution": "Some of these results are doubtful; see the notes after them.", "substrate": {"formula": "C", "space_group": "Fd-3m", "lattice_lengths_A": [3.559, 3.559, 3.559], "face": "(110)", "cells_in_the_ending": 1, "outer_planes_before_relaxing": "C₂, C₂ at 1.3 Å, C₂ at 2.5 Å", "hse06_gap_eV": 5.3, "r2scan_rvv10_gap_without_spin_orbit_coupling_eV": 4.34, "spin_orbit_coupling_included": false, "bare_ionisation_energy_eV": 6.65, "bare_electron_affinity_eV": 1.35}, "film": {"formula": "SiO2", "space_group": "P3_221", "lattice_lengths_A": [4.874, 4.874, 5.383], "face": "(01-11)", "cells_in_the_ending": 1, "outer_planes_before_relaxing": "O, SiO at 0.9 Å, SiO₂ at 1.3 Å, SiO at 1.7 Å", "on_the_relaxed_bare_face": "each element's outermost atom lies at a depth of 0.0 Å for O and 1.0 Å for Si", "note": "The lattice lengths are the unstrained crystal's, and the bare levels the strained film's.", "hse06_gap_eV": 7.86, "r2scan_rvv10_gap_without_spin_orbit_coupling_eV": 6.59, "spin_orbit_coupling_included": false, "bare_ionisation_energy_eV": 9.14, "bare_electron_affinity_eV": 1.27}, "fit": "1 cell of SiO₂(01-11) on 4 of C(110), with [2-1-10] along [1-10], in 35.8 Å² and 150 atoms; the film is strained by +4.0% and +3.3% in the plane and −1.1% along its normal", "values": {"valence_offset_eV": -2.95, "conduction_offset_eV": -0.39, "work_of_separation_J_per_m2": 1.46, "shortest_distance_across_A": 1.41, "interface_dipole_eV": -0.47, "alignment": "staggered (type II), with the lower conduction edge in SiO₂ and the higher valence edge in C"}, "standard_errors": {"valence_offset_eV": 0.11, "conduction_offset_eV": 0.11, "interface_dipole_eV": 0.11}, "definitions": {"valence_offset_eV": "The film's valence edge less the substrate's.", "conduction_offset_eV": "The film's conduction edge less the substrate's.", "work_of_separation_J_per_m2": "The energy to part the interface into two relaxed slabs, with the film still strained.", "shortest_distance_across_A": "The shortest distance between an atom of the substrate and one of the film.", "interface_dipole_eV": "How far joining raises the film's levels against the substrate's, from where a common vacuum level puts them.", "standard_errors": "Rough allowances for tied endings, a field in a slab, charge in r²SCAN's bands or a semimetal's gap on the k-mesh. They aren't statistical, and leave out the method's own error."}, "search": ["the learned potential PET-MAD, with D3's dispersion, relaxed 32 placings, and has a work of separation of 1.62 J/m² for this one", "C ends, before relaxing and in one cell of its face, in C₂, C₂ at 1.3 Å, C₂ at 2.5 Å", "SiO₂ ends, before relaxing and in one cell of its face, in O, SiO at 0.9 Å, SiO₂ at 1.3 Å, SiO at 1.7 Å", "the far face of C, away from the interface, is capped with hydrogen, which the count of atoms includes", "SiO₂ is chiral, and the search may have laid it in either hand"], "other_endings": [], "bonding": "shortest distance across 1.41 Å (O–C, the film's atom first); contacts within 1.17 times their covalent radii and 0.7 Å of both atoms' shortest: O–C 2.8 per nm² at 1.41 Å, Si–C 2.8 per nm² at 1.96 Å", "structure": {"cell_A": [[-5.033, 0.0, 0.0], [-2.516, -7.118, 0.0], [0.0, 0.0, 48.0]], "symbols": "C C C C C C C C C C C C C C C C C C C C C C H H C C C C C C C C C C C C C C C C C C C C C C H H C C C C C C C C C C C C C C C C C C C C C C H H C C C C C C C C C C C C C C C C C C C C C C H H O Si O O Si O O Si O O Si O O Si O O Si O O Si O O Si O O Si O O Si O O Si O O Si O O Si O O Si O O Si O O Si O O Si O O Si O", "substrate_atoms": 96, "positions_from_the_learned_potential_A": [[-3.77, -0.91, 8.15], [-5.03, -1.76, 8.15], [-5.03, -2.67, 9.38], [-3.78, -3.56, 9.38], [-3.78, -0.89, 10.64], [-5.03, -1.78, 10.64], [-5.03, -2.67, 11.89], [-3.77, -3.56, 11.89], [-3.77, -0.89, 13.15], [-5.03, -1.78, 13.15], [-5.03, -2.67, 14.41], [-3.77, -3.56, 14.41], [-3.77, -0.89, 15.66], [-5.03, -1.78, 15.66], [-5.03, -2.67, 16.92], [-3.77, -3.56, 16.92], [-3.77, -0.89, 18.18], [-5.03, -1.78, 18.18], [-5.03, -2.72, 19.46], [-3.78, -3.57, 19.47], [-3.78, -1.01, 20.46], [-5.04, -1.67, 20.51], [-3.78, -0.31, 7.24], [-5.03, -2.36, 7.24], [-1.26, -0.91, 8.15], [-2.52, -1.76, 8.15], [-2.52, -2.67, 9.38], [-1.26, -3.56, 9.38], [-1.26, -0.89, 10.64], [-2.52, -1.78, 10.64], [-2.52, -2.67, 11.89], [-1.26, -3.56, 11.89], [-1.26, -0.89, 13.15], [-2.52, -1.78, 13.15], [-2.52, -2.67, 14.41], [-1.26, -3.56, 14.41], [-1.26, -0.89, 15.66], [-2.52, -1.78, 15.66], [-2.52, -2.67, 16.92], [-1.26, -3.56, 16.92], [-1.26, -0.89, 18.18], [-2.52, -1.79, 18.18], [-2.52, -2.72, 19.46], [-6.29, -3.56, 19.46], [-1.26, -1.01, 20.47], [-2.53, -1.68, 20.52], [-1.26, -0.31, 7.24], [-2.52, -2.36, 7.24], [-3.77, -4.47, 8.15], [-5.03, -5.32, 8.15], [-5.03, -6.23, 9.38], [-3.78, -7.12, 9.38], [-3.78, -4.45, 10.64], [-5.03, -5.34, 10.64], [-5.03, -6.23, 11.89], [-1.26, 0.0, 11.89], [-3.77, -4.45, 13.15], [-5.03, -5.34, 13.15], [-5.03, -6.23, 14.41], [-1.26, 0.0, 14.41], [-3.77, -4.45, 15.66], [-5.03, -5.34, 15.66], [-5.03, -6.23, 16.92], [-1.26, 0.0, 16.92], [-3.78, -4.45, 18.19], [-5.03, -5.33, 18.18], [-5.02, -6.2, 19.44], [-3.78, -7.06, 19.46], [-3.75, -4.43, 20.79], [-5.04, -5.32, 20.74], [-3.78, -3.87, 7.24], [-5.03, -5.92, 7.24], [-6.29, -4.47, 8.15], [-2.52, -5.32, 8.15], [-2.52, -6.23, 9.38], [-6.29, -7.12, 9.38], [-6.29, -4.45, 10.64], [-2.52, -5.34, 10.64], [-2.52, -6.23, 11.89], [-3.77, 0.0, 11.89], [-6.29, -4.45, 13.15], [-2.52, -5.34, 13.15], [-2.52, -6.23, 14.41], [-3.77, 0.0, 14.41], [-6.29, -4.45, 15.66], [-2.52, -5.34, 15.66], [-2.52, -6.23, 16.92], [-3.77, 0.0, 16.92], [-6.29, -4.45, 18.17], [-2.52, -5.33, 18.17], [-2.52, -6.23, 19.46], [-6.29, -7.05, 19.46], [-6.31, -4.56, 20.57], [-2.49, -5.22, 20.59], [-6.29, -3.87, 7.24], [-2.52, -5.92, 7.24], [-3.13, -6.61, 40.76], [-3.66, -1.6, 38.75], [-6.44, -4.65, 39.84], [-4.74, -2.55, 39.45], [-2.33, -6.01, 39.59], [-2.21, -2.2, 38.93], [-3.82, -0.04, 38.84], [-6.09, -3.34, 39.02], [-3.24, -5.53, 38.26], [-5.78, -3.75, 37.47], [-3.46, -5.87, 36.74], [-3.95, -1.85, 36.81], [-4.64, -6.99, 36.54], [-4.81, -3.29, 36.31], [-7.2, -6.51, 36.0], [-3.78, -4.47, 35.94], [-3.48, -0.41, 35.89], [-5.76, -2.98, 35.06], [-3.24, -0.72, 34.33], [-5.93, -3.23, 33.48], [-3.88, -6.28, 33.3], [-1.99, -4.39, 33.24], [-2.28, -0.49, 33.05], [-4.51, -3.71, 32.86], [-1.37, -1.82, 32.81], [-3.41, -4.88, 32.63], [-3.24, -0.27, 31.78], [-3.24, -5.13, 31.04], [-3.41, -0.52, 30.19], [-1.37, -3.57, 30.01], [-4.51, -1.68, 29.96], [-2.28, -4.9, 29.77], [-1.99, -1.0, 29.58], [-6.4, -6.23, 29.52], [-0.9, -2.17, 29.35], [-3.24, -4.67, 28.49], [-5.75, -2.42, 27.76], [-3.52, -4.98, 26.93], [-3.96, -0.94, 26.41], [-4.68, -6.11, 26.77], [-4.88, -2.28, 26.41], [-2.17, -5.52, 26.24], [-3.94, -3.59, 26.23], [-6.01, -6.57, 25.97], [-0.93, -2.26, 25.21], [-5.67, -6.53, 24.38], [-0.9, -2.14, 23.61], [-3.61, -5.06, 23.47], [-1.97, -3.13, 22.91], [-4.52, -6.38, 23.27], [-4.48, -2.58, 23.08], [-1.11, -0.59, 23.24], [-3.45, -3.7, 22.58], [-5.21, -6.19, 21.81]], "relaxed_positions_A": [[-3.77, -0.91, 8.15], [-5.03, -1.76, 8.15], [-5.03, -2.67, 9.38], [-3.78, -3.56, 9.38], [-3.78, -0.89, 10.64], [-5.03, -1.78, 10.64], [-5.03, -2.67, 11.89], [-3.77, -3.56, 11.89], [-3.77, -0.89, 13.15], [-5.03, -1.78, 13.15], [-5.03, -2.67, 14.41], [-3.77, -3.56, 14.41], [-3.77, -0.89, 15.66], [-5.03, -1.78, 15.66], [-5.03, -2.67, 16.92], [-3.77, -3.56, 16.92], [-3.77, -0.89, 18.18], [-5.03, -1.78, 18.18], [-5.04, -2.73, 19.46], [-3.78, -3.59, 19.48], [-3.78, -1.0, 20.5], [-5.04, -1.69, 20.52], [-3.78, -0.31, 7.24], [-5.03, -2.36, 7.24], [-1.26, -0.91, 8.15], [-2.52, -1.76, 8.15], [-2.52, -2.67, 9.38], [-1.26, -3.56, 9.38], [-1.26, -0.89, 10.64], [-2.52, -1.78, 10.64], [-2.52, -2.67, 11.89], [-1.26, -3.56, 11.89], [-1.26, -0.89, 13.15], [-2.52, -1.78, 13.15], [-2.52, -2.67, 14.41], [-1.26, -3.56, 14.41], [-1.26, -0.89, 15.66], [-2.52, -1.78, 15.66], [-2.52, -2.67, 16.92], [-1.26, -3.56, 16.92], [-1.26, -0.89, 18.18], [-2.52, -1.79, 18.18], [-2.52, -2.73, 19.46], [-6.29, -3.58, 19.45], [-1.26, -1.0, 20.5], [-2.53, -1.7, 20.53], [-1.26, -0.31, 7.24], [-2.52, -2.36, 7.24], [-3.77, -4.47, 8.15], [-5.03, -5.32, 8.15], [-5.03, -6.23, 9.38], [-3.78, -7.12, 9.38], [-3.78, -4.45, 10.64], [-5.03, -5.34, 10.64], [-5.03, -6.23, 11.89], [-1.26, 0.0, 11.89], [-3.77, -4.45, 13.15], [-5.03, -5.34, 13.15], [-5.03, -6.23, 14.41], [-1.26, 0.0, 14.41], [-3.77, -4.45, 15.66], [-5.03, -5.34, 15.66], [-5.03, -6.23, 16.92], [-1.26, 0.0, 16.92], [-3.78, -4.45, 18.19], [-5.03, -5.33, 18.18], [-5.02, -6.21, 19.45], [-3.77, -7.07, 19.46], [-3.76, -4.46, 20.8], [-5.05, -5.33, 20.74], [-3.78, -3.87, 7.24], [-5.03, -5.92, 7.24], [-6.29, -4.47, 8.15], [-2.52, -5.32, 8.15], [-2.52, -6.23, 9.38], [-6.29, -7.12, 9.38], [-6.29, -4.45, 10.64], [-2.52, -5.34, 10.64], [-2.52, -6.23, 11.89], [-3.77, 0.0, 11.89], [-6.29, -4.45, 13.15], [-2.52, -5.34, 13.15], [-2.52, -6.23, 14.41], [-3.77, 0.0, 14.41], [-6.29, -4.45, 15.66], [-2.52, -5.34, 15.66], [-2.52, -6.23, 16.92], [-3.77, 0.0, 16.92], [-6.29, -4.45, 18.17], [-2.52, -5.33, 18.18], [-2.52, -6.22, 19.45], [-6.29, -7.06, 19.46], [-6.31, -4.53, 20.6], [-2.51, -5.27, 20.62], [-6.29, -3.87, 7.24], [-2.52, -5.92, 7.24], [-3.15, -6.63, 40.8], [-3.69, -1.62, 38.79], [-6.47, -4.67, 39.88], [-4.77, -2.57, 39.49], [-2.36, -6.03, 39.63], [-2.24, -2.22, 38.97], [-3.85, -0.06, 38.88], [-6.12, -3.36, 39.06], [-3.26, -5.55, 38.3], [-5.8, -3.77, 37.51], [-3.49, -5.89, 36.78], [-3.98, -1.87, 36.85], [-4.67, -7.01, 36.58], [-4.83, -3.31, 36.35], [-7.23, -6.53, 36.04], [-3.8, -4.49, 35.98], [-3.5, -0.43, 35.93], [-5.78, -3.0, 35.1], [-3.26, -0.74, 34.37], [-5.96, -3.25, 33.52], [-3.91, -6.3, 33.34], [-2.02, -4.41, 33.28], [-2.31, -0.51, 33.09], [-4.54, -3.73, 32.9], [-1.39, -1.84, 32.85], [-3.44, -4.9, 32.67], [-3.27, -0.29, 31.82], [-3.26, -5.15, 31.08], [-3.44, -0.54, 30.23], [-1.39, -3.59, 30.05], [-4.54, -1.7, 30.0], [-2.31, -4.92, 29.81], [-2.02, -1.02, 29.62], [-6.43, -6.25, 29.57], [-0.92, -2.19, 29.39], [-3.27, -4.69, 28.53], [-5.78, -2.44, 27.8], [-3.54, -4.99, 26.96], [-3.99, -0.94, 26.47], [-4.7, -6.11, 26.8], [-4.9, -2.29, 26.45], [-2.18, -5.53, 26.28], [-3.95, -3.58, 26.29], [-6.03, -6.58, 26.0], [-0.95, -2.28, 25.26], [-5.72, -6.56, 24.41], [-0.94, -2.16, 23.65], [-3.67, -5.07, 23.54], [-2.03, -3.15, 23.0], [-4.56, -6.39, 23.29], [-4.53, -2.6, 23.1], [-1.15, -0.6, 23.31], [-3.49, -3.73, 22.61], [-5.24, -6.2, 21.84]], "largest_force_eV_per_A": 0.198}, "spins_of_the_dangling_bonds": ["from a start with alternating spins, and in our DFT code's spheres, the 8 atoms with dangling bonds on C's joining face keep 0.26 µB, of both signs, when it's bare, and 0.02 to 0.29 µB, of both signs, in the joined cell", "spin on the dangling bonds of its joining face lowers C's bare slab by 0.33 J/m², once it's relaxed again", "starting the dangling bonds with spin lowers the joined cell by 0.22 J/m², once it's relaxed again"], "notes_on_the_results": {"warnings": ["The joined cell's net moment isn't a whole number, so some of its states are partly filled in r²SCAN, and the offsets depend on how.", "Alone, the slab of C has states deep in its gap, as a face that isn't fully reconstructed does. Its bare levels, the dipole and the work may therefore be far from a real surface's, and so may the line-up where the crystals hardly bond.", "The slab of SiO₂ carries a field, by which its levels are put 0.70 eV higher at the interface than in its middle. The values are less sure for that.", "Alone, the slab of SiO₂ has states deep in its gap, as a face that isn't fully reconstructed does. Its bare levels, the dipole and the work may therefore be far from a real surface's, and so may the line-up where the crystals hardly bond.", "Alone, the slab of SiO₂ has rearranged, moving an atom of O by 1.9 Å. Its bare levels are that slab's, and the work is measured against it.", "The dangling bonds' spins were started only in the collinear ways that the method names, on structures that were found without them. r²SCAN often favours magnetism too much, and the real face may have none."]}, "run_times": ["structure search with the learned potential PET-MAD and D3 (150 atoms): 566 s on 16 vCPUs (AMD EPYC).", "r²SCAN+rVV10 potentials and edges of a bulk crystal in our DFT code, 2 runs (2 to 9 atoms): 7 to 8 s each on 16 vCPUs (AMD EPYC).", "HSE06 band edges of a bulk crystal in our DFT code, 2 runs (2 to 9 atoms): 4 to 16 s each on 16 vCPUs (AMD EPYC).", "r²SCAN+rVV10 relaxation of a slab in our DFT code, 3 runs (54 to 150 atoms): 45 to 339 s each on 16 vCPUs (AMD EPYC).", "r²SCAN+rVV10 single point of a slab in our DFT code, 3 runs (54 to 150 atoms): 28 to 120 s each on 16 vCPUs (AMD EPYC).", "r²SCAN+rVV10 single point of a slab, from further starts of its spins, in our DFT code, 4 runs (96 to 150 atoms): 49 to 256 s each on 16 vCPUs (AMD EPYC, Intel Xeon).", "r²SCAN+rVV10 relaxation of a slab, from further starts of its spins, in our DFT code, 2 runs (96 to 150 atoms): 203 to 1,963 s each on 16 vCPUs (AMD EPYC, Intel Xeon).", "HSE06 band edges of C, at listed points and over the zone, in our DFT code (2 atoms): 6 s on 16 vCPUs (AMD EPYC).", "HSE06 band edges of SiO₂, at listed points and over the zone, in our DFT code (9 atoms): 8 s on 16 vCPUs (AMD EPYC)."]}